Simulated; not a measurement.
{"formula": "Mg3ZrNi4", "space_group": "P4/mmm", "property": "Bader charges", "method": {"name": "r²SCAN, with Bader's analysis of the density", "program": "our DFT code", "known_error": "In our tests on over 100 crystals, our DFT code's and VASP's mean charges of an element differed by 0.01 e in the median, and by about 0.3 e at most, in perchlorates, where our DFT code's match a calculation with all the electrons."}, "notes": ["Sites are numbered by element in the order of the structure's list, and are given only where an element's atoms differ by 0.05 e or more.", "A Bader charge is not an oxidation state: in a salt it's usually smaller, and in an alloy it also counts how the atoms share the space.", "Our own script averages the atoms' charges, and gives any maximum of the density on a bond between two like atoms of a non-metal or metalloid to those atoms.", "Electrons between the atoms, as in an electride, count as an atom's unless the density has a maximum there."], "caution": "The crystal's structure or ground state is in some doubt; see the notes after the results.", "values": {"mean_charges_e": {"Mg": 1.56, "Zr": 1.42, "Ni": -1.52}, "charges_of_unlike_sites_e": {"Ni1": -1.6, "Ni2": -1.45}, "mean_basin_volumes_Å3": {"Mg": 5.6, "Zr": 13.5, "Ni": 21.8}}, "structure": {"cell": {"a": 3.113, "c": 12.105}, "sites": [["Mg", "1a", 0, 0, 0], ["Mg", "2g", 0, 0, 0.2429], ["Zr", "1b", 0, 0, 0.5], ["Ni", "2h", 0.5, 0.5, 0.1208], ["Ni", "2h", 0.5, 0.5, 0.3752]], "relaxed_in": "r²SCAN", "starting_structure": "a guess, made by putting other elements into a known structure and scaling its cell"}, "ground_state": {"method": "r²SCAN", "program": "our DFT code", "energy_above_hull_meV_per_atom": 130, "magnetic_order": "antiferromagnetic", "kind_of_order_is_decided_in_this_method": false}, "notes_on_the_results": {"notes": ["The remaining notes are on the crystal's structure and ground state.", "The crystal's relaxation moved far from the starting structure.", "The magnetic order is undecided, since the lowest states are too close to rank with confidence. DFT often gives a metal weak moments that the real one lacks, so this one's may not be real."]}, "run_times": {"this_property": ["Our DFT code, r²SCAN single point with Bader charges (16 atoms, 392 k-points, spin-polarised): 28 s on 16 vCPUs (AMD EPYC)."]}}